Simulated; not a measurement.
{"formula": "Nb2Ru3Pd3", "space_group": "Pmmm", "property": "orbital make-up of the electronic states", "method": {"name": "r²SCAN, with Löwdin's projections of the states", "program": "our DFT code", "known_error": "In our tests on 61 crystals, our DFT code and VASP agreed within 0.05 eV on a centre and 1 point on a share nine times in ten, but another choice of orbitals often changes a share by 10 to 60% of itself, and typically moves a centre by 0.1 eV, or by 0.3 for an early metal's d and 0.7 for a metal's p."}, "notes": ["Our DFT code projects the states on free atoms' orbitals, made orthogonal by Löwdin's method, and our own script averages over energy, so counts and shares are approximate.", "A shell's centre is the mean energy of the middle 80% of its filled states, over all its element's atoms, and its marks are the means around their 10% and 90% points. Its count includes its share of the bonds, so a formally empty shell has one too.", "Energies are from the Fermi level, and states are counted down to −12 eV, or −17 for Nb 4d. A shell may have gaps between its marks, so its centre is a mean and needn't be a level. Weight in a distant band can pull a mark far out, and the centre too.", "Densities of states are of both spins, and are converged to about 5%, except beside narrow peaks and in dips. Those at the Fermi level are averaged over about 0.1 eV, so beside a steep edge they take in its tail.", "The rest of the states lies in shells that aren't named, such as most elements' outer s, or in no orbital, as between the atoms. Most metals' empty p shells aren't projected on, so their neighbours' counts and shares take in part of that weight."], "structure": {"cell": {"a": 3.898, "b": 3.999, "c": 7.593}, "sites": [["Nb", "2q", 0, 0, 0.2433], ["Ru", "1b", 0.5, 0, 0], ["Ru", "1d", 0.5, 0, 0.5], ["Ru", "1e", 0, 0.5, 0], ["Pd", "1g", 0, 0.5, 0.5], ["Pd", "2t", 0.5, 0.5, 0.2493]], "relaxed_in": "r²SCAN", "starting_structure": "a guess, made by putting other elements into a known structure and scaling its cell"}, "values": {"filled_shells": {"Nb 4d": {"electrons_per_atom": 4.0, "centre_eV": -3.05, "lower_mark_eV": -5.4, "upper_mark_eV": -0.8}, "Ru 4d": {"electrons_per_atom": 7.3, "centre_eV": -2.54, "lower_mark_eV": -5.1, "upper_mark_eV": -0.6}, "Pd 4d": {"electrons_per_atom": 9.1, "centre_eV": -3.83, "lower_mark_eV": -5.4, "upper_mark_eV": -1.6}}, "states_at_the_fermi_level_per_eV_per_atom": 0.67, "mean_states_per_eV_per_atom_in_ranges_from_the_fermi_level": {"−1.5 to 0 eV": 0.97, "−0.3 to 0 eV": 0.74, "0 to 0.3 eV": 0.66, "0 to 1.5 eV": 0.68}, "shares_at_the_fermi_level_percent": {"Ru 4d": 51, "Pd 4d": 23, "Nb 4d": 15, "the rest": 11}, "states_at_the_fermi_level_per_eV_per_atom_of_its_element": {"Nb 4d": 0.41, "Ru 4d": 0.91, "Pd 4d": 0.41}}, "ground_state": {"method": "r²SCAN", "program": "our DFT code", "energy_above_hull_meV_per_atom": 53, "magnetic_order": "none"}, "notes_on_the_results": {"notes": ["Within 1.5 eV of the Fermi level the density of states, per eV and atom and averaged over about 0.1 eV, is highest (1.30) at −1.40 eV. Within 1.5 eV of the Fermi level it is lowest (0.30) at +0.75 eV."]}, "run_times": {"this_property": ["Our DFT code, r²SCAN single point with density of states (8 atoms, 405 k-points, 2,601-point k-mesh for the density of states): 21 s on 16 vCPUs (AMD EPYC)."]}}